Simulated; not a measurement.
{"property": "segregation of a dopant, solute or vacancy to a planar fault", "host": "NiAl", "host_structure": "B2", "fault": "antiphase boundary on (1 1 2), with a shift of 1/2[1 1 -1]", "guest": "Ta on a site of Al", "series": ["Guests on sites of Al at the antiphase boundary on (1 1 2), with a shift of 1/2[1 1 -1] in B2 NiAl"], "definition": "A segregation energy is that of the cell with the guest at a site, less that with it at the reference, 12.3 Å from the fault's middle. A negative one means that the fault binds the guest.", "method": "r²SCAN, with plane waves and PAW, in a fixed periodic cell of 168 sites, in which the faults lie 25 Å apart and the guest 8.1 Å from its images. The learned potential PET-MAD, which knows no charge, relaxed 15 starts, with the guest or its neighbours pushed off each site. r²SCAN relaxed every atom, from each ideal site, keeping each start's symmetry. The plane waves faded out smoothly about a cutoff of 480 eV, with Gaussian smearing of 0.2 eV, and energies are taken to zero width. It was relaxed on 3×3×1 k-points, and its energy is on 9×7×2. The DFT code's search for lower electronic states ran on each final structure, on the coarser mesh, and included magnetic ones. PBEsol and RPBE repeated the main sites as single points on r²SCAN's structures, at 360 and 360 eV. The structures were scaled by 0.999 for PBEsol and 1.018 for RPBE, which brings the pure host to that functional's own volume. There is no spin–orbit coupling, and no vibration or temperature. Neighbours are listed out to 3.03 Å, or to 1.22 times the nearest one's distance if that is more.", "known_errors": "These segregation energies haven't been checked against measurements. Wider or longer cells, or denser k-meshes, moved the energies of ten substitutional solutes in nonmagnetic elemental metals by 0.005 eV (5%) on average, and at most by 0.02. Larger cells weren't tried in compounds. A search with three times the starts and no symmetry changed one of 13 cases drawn at random, none of them an interstitial, by over 0.01 eV. That was Ni in TiN, by 0.06, which can leave its site in several directions. A metal's expansion is an estimate, corrected by the finer mesh's stress and a guessed stiffness, and can differ by 0.05 Å from its relaxed structure's.", "segregation_energy_on_the_site_nearest_the_fault's_middle_eV": {"r2SCAN": -0.33, "PBEsol": -0.332, "RPBE": -0.309}, "agreement": "The methods agree on the sign. They span 0.023, or 7% of their mean size.", "sites": [{"height_ang": -0.64, "segregation_energy_eV": {"r2SCAN": -0.33, "PBEsol": -0.332, "RPBE": -0.309}, "r2SCAN": {"without_the_guest": {"neighbours_ang": "2 Ni at 2.422, 1 Ni at 2.462, 1 Ni at 2.471, 1 Ni at 2.496, 1 Al at 2.655, 2 Al at 2.712, 2 Ni at 2.738, 1 Al at 2.740, 2 Al at 3.000", "bader_charge_e": 1.58}, "neighbours_ang": "1 Ni at 2.476, 2 Ni at 2.490, 1 Ni at 2.529, 1 Ni at 2.535, 1 Al at 2.667, 1 Ni at 2.709, 1 Ni at 2.714, 2 Al at 2.743, 1 Al at 2.886, 2 Al at 3.000, 1 Ni at 3.022", "move_off_the_site_ang": 0.1, "bader_charge_e": 0.76, "segregation_on_the_coarser_mesh_eV": -0.337}}, {"height_ang": -1.78, "segregation_energy_eV": {"r2SCAN": -0.327, "PBEsol": -0.321, "RPBE": -0.289}, "r2SCAN": {"without_the_guest": {"neighbours_ang": "1 Ni at 2.448, 3 Ni at 2.457, 2 Ni at 2.483, 1 Ni at 2.513, 1 Al at 2.655, 2 Al at 2.797, 1 Al at 2.883, 1 Ni at 2.982, 2 Al at 3.000", "bader_charge_e": 1.8}, "neighbours_ang": "2 Ni at 2.489, 1 Ni at 2.505, 1 Ni at 2.515, 1 Ni at 2.524, 2 Ni at 2.548, 1 Al at 2.669, 1 Ni at 2.827, 2 Al at 2.883, 2 Al at 2.979, 1 Al at 3.003", "move_off_the_site_ang": 0.12, "bader_charge_e": 0.91, "segregation_on_the_coarser_mesh_eV": -0.34}}, {"height_ang": -2.92, "segregation_energy_eV": {"r2SCAN": -0.063}, "r2SCAN": {"without_the_guest": {"neighbours_ang": "1 Ni at 2.468, 4 Ni at 2.478, 2 Ni at 2.495, 1 Ni at 2.602, 1 Al at 2.740, 2 Al at 2.797, 1 Al at 2.849, 2 Al at 2.888", "bader_charge_e": 1.93}, "neighbours_ang": "2 Ni at 2.484, 1 Ni at 2.497, 2 Ni at 2.508, 1 Ni at 2.512, 1 Ni at 2.520, 1 Ni at 2.562, 1 Al at 2.818, 2 Al at 2.847, 1 Al at 2.908, 2 Al at 2.920", "move_off_the_site_ang": 0.02, "bader_charge_e": 1.13, "segregation_on_the_coarser_mesh_eV": -0.062}}, {"height_ang": -11.12, "segregation_energy_eV": {"r2SCAN": 0.005}, "r2SCAN": {"without_the_guest": {"neighbours_ang": "8 Ni at 2.481, 6 Al at 2.863", "bader_charge_e": 1.94}, "neighbours_ang": "2 Ni at 2.498, 5 Ni at 2.505, 1 Ni at 2.508, 4 Al at 2.899, 1 Al at 2.910, 1 Al at 2.915", "move_off_the_site_ang": 0.01, "bader_charge_e": 1.14, "segregation_on_the_coarser_mesh_eV": 0.003}}, {"height_ang": -12.29, "role": "the reference", "stands_at_eV": 0.0, "r2SCAN": {"without_the_guest": {"neighbours_ang": "8 Ni at 2.481, 6 Al at 2.863", "bader_charge_e": 1.94}, "neighbours_ang": "2 Ni at 2.498, 6 Ni at 2.506, 4 Al at 2.899, 2 Al at 2.913", "move_off_the_site_ang": 0.0, "bader_charge_e": 1.14}}], "relaxation_volume_at_the_reference_from_the_cell's_pressure_r2SCAN_ang3": 6.8, "clean_fault_r2SCAN": {"energy_mJ_per_m2": 826, "expansion_along_the_normal_ang": 0.14, "volume_for_each_site_ang3": 11.81}, "perfect_crystal_r2SCAN": {"space_group": "Pm-3m (221)", "unstrained_cell_to_which_the_indices_refer": {"a_ang": 2.864, "b_ang": 2.864, "c_ang": 2.864, "alpha": 90.0, "beta": 90.0, "gamma": 90.0}, "bulk_modulus_at_fixed_shape_and_sites_GPa": 176}, "structures_r2SCAN": {"about": "The atoms are those nearest the guest, in Å from it, with z along the fault's normal.", "cell_ang": [[8.1, 0.0, 0.0], [0.0, 9.921, 0.0], [-2.025, -2.5, 24.695]], "at_a_height_of_-0.64_ang": ["Ta 0.000 0.000 0.000", "Ni 0.004 2.476 0.036", "Ni 2.012 -0.691 -1.292", "Ni -2.016 -0.690 -1.290", "Ni -0.001 0.910 -2.359", "Ni 0.000 -2.535 0.014", "Al -0.002 -0.759 2.557", "Ni 2.029 -1.340 1.195", "Ni -2.032 -1.345 1.195", "Al -2.091 1.156 1.346", "Al 2.090 1.161 1.346", "Al -0.001 -1.576 -2.417", "Al 2.032 1.831 -1.231", "Al -2.032 1.833 -1.228", "Ni -0.001 1.732 2.477", "Al 2.025 -3.131 -1.266", "Al -2.027 -3.130 -1.264", "Ni -0.001 -3.196 2.475", "Al 4.048 -0.038 -0.123", "Al 2.024 0.125 -3.578", "Al -2.025 0.125 -3.577", "Ni 2.039 0.168 3.603", "Ni -2.042 0.167 3.605", "Al -0.001 3.391 -2.387", "Ni -2.020 3.633 1.186", "Ni 2.020 3.637 1.187", "Al 2.030 -3.827 1.307", "Al -2.031 -3.830 1.307"], "at_the_reference": ["Ta 0.000 0.000 0.000", "Ni 0.000 2.498 0.001", "Ni 0.000 -2.498 -0.001", "Ni -2.037 0.837 1.193", "Ni 2.037 -0.837 -1.193", "Ni -0.001 0.826 -2.366", "Ni -2.038 -0.840 -1.192", "Ni 2.038 0.840 1.192", "Ni 0.001 -0.826 2.366", "Al -2.051 -1.669 1.187", "Al -2.051 1.669 -1.187", "Al 2.051 -1.669 1.187", "Al 2.051 1.669 -1.187", "Al 0.000 -1.682 -2.378", "Al 0.000 1.682 2.378", "Al 0.000 3.298 -2.349", "Al 0.000 -3.298 2.349", "Al 4.050 0.000 0.000", "Al -2.024 3.312 1.177", "Al 2.024 -3.312 -1.177", "Al -2.024 -3.313 -1.177", "Al 2.024 3.313 1.177", "Al -2.024 0.010 3.528", "Al -2.025 -0.010 -3.527", "Al 2.025 0.010 3.527", "Al 2.024 -0.010 -3.528"]}, "run_times": ["r²SCAN relaxation of the perfect crystal, in the DFT code (2 atoms): 16 s on 8 vCPUs (AMD EPYC).", "a search of a boundary's structures on the learned potential PET-MAD (42 atoms): 54 s on 16 vCPUs (AMD EPYC).", "r²SCAN relaxation of a fault, with single points of it and of the perfect crystal, in the DFT code (42 atoms): 952 s on 16 vCPUs (AMD EPYC).", "a search of a guest's sites and forms on the learned potential PET-MAD (168 atoms): 86 s on 16 vCPUs (AMD EPYC).", "r²SCAN runs of the wide cell without a guest, in the DFT code, 2 runs (168 atoms): 361 to 805 s each on 16 vCPUs (Intel Xeon, Intel Xeon 6975P-C).", "r²SCAN relaxation and single point of a guest at one site, in the DFT code, 5 runs (168 atoms): 794 to 2,520 s each on 32 vCPUs (AMD EPYC, AMD EPYC 9755, Intel Xeon).", "PBEsol search for the perfect crystal's volume, in the DFT code (2 atoms): 5 s on 8 vCPUs (AMD EPYC).", "PBEsol single points on r²SCAN's structures, in the DFT code, 3 runs (168 atoms): 613 to 2,089 s each on 16 vCPUs (Intel Xeon, Intel Xeon 6975P-C, Intel Xeon Platinum 8375C).", "RPBE search for the perfect crystal's volume, in the DFT code (2 atoms): 7 s on 8 vCPUs (AMD EPYC).", "RPBE single points on r²SCAN's structures, in the DFT code (168 atoms): 627 s on 16 vCPUs (AMD EPYC).", "RPBE single points on r²SCAN's structures, in the DFT code, 2 runs (168 atoms): 28 to 29 s each on one H100."]}